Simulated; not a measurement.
{"formula": "MgAuAl", "space_group": "Pnma", "property": "plasma frequency and Fermi velocity", "method": {"name": "r²SCAN", "program": "Our DFT code and BoltzTraP2 26.3.1", "known_error": "In our tests on 28 metals, its plasma frequencies missed the measured ones by 13% in the median and were mostly too high, most of all in the magnets Fe and FeSn, at 1.7 and 2.6 times the measured."}, "notes": ["BoltzTraP2 interpolated the bands from 2934 irreducible k-points. The sums over the Fermi surface are at 300 K, without spin–orbit coupling. The plasma frequency is Drude's, unscreened. All electrons are taken to have one mean free path λ, which isn't calculated. Correlations that make electrons heavier are left out."], "values": {"plasma_frequency_eV": 5.75, "rms_fermi_velocity_1e5_m_per_s": 8.58, "resistivity_times_mean_free_path_1e-16_ohm_m2": 13.7, "lowest_plasma_frequency_eV": 5.34, "highest_plasma_frequency_eV": 6.11, "resistivity_times_mean_free_path_along_best_axis_1e-16_ohm_m2": 11.8, "resistivity_times_mean_free_path_along_worst_axis_1e-16_ohm_m2": 16.5}, "structure": {"cell": {"a": 6.62, "b": 4.083, "c": 7.983}, "sites": [["Mg", "4c", 0.0347, 0.25, 0.1668], ["Au", "4c", 0.2693, 0.25, 0.857], ["Al", "4c", 0.147, 0.25, 0.5501]], "relaxed_in": "r²SCAN", "starting_structure": "a guess, made by putting other elements into another crystal's structure, and relaxing or resizing it with learned potentials"}, "ground_state": {"method": "r²SCAN", "program": "our DFT code", "energy_above_hull_meV_per_atom": 0, "magnetic_order": "none"}, "notes_on_the_results": {"notes": ["The plasma frequency is 6.11 eV along b, 5.78 along c and 5.34 along a, with a root mean square of 5.75. On their own k-mesh, these sums have 0.31 states per eV and atom at the Fermi level.", "The resistivity times λ is 11.8 × 10⁻¹⁶ Ω m² along b, 13.5 along c and 16.5 along a, with a harmonic mean of 13.7.", "The remaining notes are on the crystal's structure and ground state.", "An estimate puts this formula's other structure higher. It rests on a stored DFT result in ABINIT's r²SCAN, shifted by a fit to the scale of our DFT code's r²SCAN. Only the shift depends on a structure that a learned potential relaxed."]}, "run_times": {"this_property": ["Our DFT code, r²SCAN single point with band energies, 11 runs (12 atoms, 224 k-points): from 10 s (bands at 69 k-points) to 27 s (bands at 1,134 k-points) on 16 vCPUs (AMD EPYC), summing to 3.2 min.", "BoltzTraP2, band interpolation and Boltzmann transport, 5 runs (12 atoms, 8 bands): from 11 s (69 irreducible k-points) to 76 s (2,934 irreducible k-points) on 4 vCPUs (AMD EPYC), summing to 2.3 min.", "Together these used 61 vCPU-minutes."]}}